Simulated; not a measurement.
{"series": "Pairs of As on a site of Ga with a defect on a site of As in zinc-blende GaAs, at the charge -1", "what_changes": "the partner", "about": "These values are gathered from the members' own records, and the series may have further members that aren't given here. A pair of members is compared in the methods that have both. The methods disagree on it if two put it in opposite orders, each by more than any stated margin, and it's otherwise too close to tell if one is within that margin. Signs are counted likewise. A percentage is null where the mean size is within the margin. Agreement between methods doesn't show that they're right.", "quantities": [{"quantity": "the relaxation volume with the Fermi level tied to the valence band's edge, in Å³", "methods_and_checks": ["Plane-wave PAW DFT, from supercells' stresses, with each method on its own lattice. Against measurements, and as a share of their mean size, HSE06 missed the volumes of 12 dopants in Si, Ge, GaAs and diamond by 20% on average, the pressure shifts of 16 levels in Si, Ge, GaAs and InP by 19%, and the traceless dipoles of 6 defects in Si and diamond by 26%, with every clear sign right. Most of those levels' shifts are largely the band's own. No other host was checked, and so no oxide or nitride."], "members": [{"member": "C on a site of As", "HSE06": -17.2, "DD-r²SCAN": -15.9, "r²SCAN": -16.0}, {"member": "O on a site of As", "HSE06": -14.0, "DD-r²SCAN": -13.6, "r²SCAN": -13.7}], "agreement": {"margin": 0.7, "all methods": {"on_each_member's_sign": {"agree": 2, "disagree": 0}, "on_each_pair's_order": {"agree": 1, "disagree": 0}}, "DD-r²SCAN against HSE06": {"on_each_member's_sign": {"agree": 2, "disagree": 0}, "on_each_pair's_order": {"agree": 1, "disagree": 0}, "mean_difference": 0.85, "mean_absolute_difference_as_percent_of_the_mean_size": 5.4, "mean_absolute_difference_in_changes_between_members_as_percent_of_their_mean_size": 28.1}, "r²SCAN against HSE06": {"on_each_member's_sign": {"agree": 2, "disagree": 0}, "on_each_pair's_order": {"agree": 1, "disagree": 0}, "mean_difference": 0.75, "mean_absolute_difference_as_percent_of_the_mean_size": 4.8, "mean_absolute_difference_in_changes_between_members_as_percent_of_their_mean_size": 28.1}}}]}